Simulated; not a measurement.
{"series": "incorporation of an adatom, as the crystal changes (dopant: Bi; its sublattice: anion sites; face: (110); cover: none)", "what_changes": "the crystal", "about": "These values are gathered from the members' own records, and the series may have further members that aren't given here. A pair of members is compared in the methods that have both. The methods disagree on it if two put it in opposite orders, each by more than any stated margin, and it's otherwise too close to tell if one is within that margin. Signs are counted likewise. A percentage is null where the mean size is within the margin. Agreement between methods doesn't show that they're right.", "quantities": [{"quantity": "the incorporation energy, in eV", "methods_and_checks": ["Plane-wave PAW DFT on slabs in the DFT code, with no zero-point terms. A learned potential proposed the structures, r²SCAN+rVV10 converged them, and any other method is a single point on those. This sort of energy hasn't been checked against measurements. RPBE has no dispersion term, so can put a state that dispersion binds, as it does a large adsorbed molecule, far too high. The methods' agreement is therefore also counted without it."], "members": [{"member": "AlAs", "r²SCAN+rVV10": 0.9, "HSE06-D3(BJ)": 0.86, "rev-vdW-DF2": 0.83, "RPBE": 0.82}, {"member": "GaAs", "r²SCAN+rVV10": 0.73, "HSE06-D3(BJ)": 0.7, "rev-vdW-DF2": 0.61, "RPBE": 0.66}, {"member": "GaP", "r²SCAN+rVV10": 0.9, "HSE06-D3(BJ)": 0.91, "rev-vdW-DF2": 0.75, "RPBE": 0.79}, {"member": "GaSb", "r²SCAN+rVV10": 0.25, "HSE06-D3(BJ)": 0.24, "rev-vdW-DF2": 0.19, "RPBE": 0.21}, {"member": "InAs", "r²SCAN+rVV10": 0.51, "HSE06-D3(BJ)": 0.48, "rev-vdW-DF2": 0.42, "RPBE": 0.47}, {"member": "InP", "r²SCAN+rVV10": 0.58, "HSE06-D3(BJ)": 0.54, "rev-vdW-DF2": 0.5, "RPBE": 0.49}], "agreement": {"margin": 0.03, "all methods but RPBE": {"on_each_member's_sign": {"agree": 6, "disagree": 0}, "on_each_pair's_order": {"agree": 14, "disagree": 1}}, "all methods": {"on_each_member's_sign": {"agree": 6, "disagree": 0}, "on_each_pair's_order": {"agree": 13, "disagree": 1, "too_close_to_tell": 1}}, "HSE06-D3(BJ) against r²SCAN+rVV10": {"on_each_member's_sign": {"agree": 6, "disagree": 0}, "on_each_pair's_order": {"agree": 14, "disagree": 0, "too_close_to_tell": 1}, "mean_difference": -0.0233, "mean_absolute_difference_as_percent_of_the_mean_size": 4.1, "mean_absolute_difference_in_changes_between_members_as_percent_of_their_mean_size": 7.4}, "rev-vdW-DF2 against r²SCAN+rVV10": {"on_each_member's_sign": {"agree": 6, "disagree": 0}, "on_each_pair's_order": {"agree": 14, "disagree": 0, "too_close_to_tell": 1}, "mean_difference": -0.095, "mean_absolute_difference_as_percent_of_the_mean_size": 14.7, "mean_absolute_difference_in_changes_between_members_as_percent_of_their_mean_size": 13.3}, "RPBE against r²SCAN+rVV10": {"on_each_member's_sign": {"agree": 6, "disagree": 0}, "on_each_pair's_order": {"agree": 13, "disagree": 0, "too_close_to_tell": 2}, "mean_difference": -0.0717, "mean_absolute_difference_as_percent_of_the_mean_size": 11.1, "mean_absolute_difference_in_changes_between_members_as_percent_of_their_mean_size": 11.2}}}]}